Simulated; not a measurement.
{"series": "Pairs of a vacancy of O with a defect on a site of Zr in monoclinic ZrO2, at the charge +1", "what_changes": "the partner", "about": "These values are gathered from the members' own records, and the series may have further members that aren't given here. A pair of members is compared in the methods that have both. The methods disagree on it if two put it in opposite orders, each by more than any stated margin, and it's otherwise too close to tell if one is within that margin. Signs are counted likewise. A percentage is null where the mean size is within the margin. Agreement between methods doesn't show that they're right.", "quantities": [{"quantity": "the relaxation volume with the Fermi level tied to the conduction band's edge, in Å³", "methods_and_checks": ["Plane-wave PAW DFT, from supercells' stresses, with each method on its own lattice. Against measurements, and as a share of their mean size, HSE06 missed the volumes of 12 dopants in Si, Ge, GaAs and diamond by 20% on average, the pressure shifts of 16 levels in Si, Ge, GaAs and InP by 19%, and the traceless dipoles of 6 defects in Si and diamond by 26%, with every clear sign right. Most of those levels' shifts are largely the band's own. No other host was checked, and so no oxide or nitride."], "members": [{"member": "Al on a site of Zr", "HSE06": -4.2, "DD-r²SCAN": -3.2, "r²SCAN": -3.3}, {"member": "Ga on a site of Zr", "HSE06": -4.2, "DD-r²SCAN": -3.7, "r²SCAN": -3.7}, {"member": "La on a site of Zr", "HSE06": 7.8, "DD-r²SCAN": 7.6, "r²SCAN": 7.6}, {"member": "Nb on a site of Zr", "HSE06": -6.0, "DD-r²SCAN": -5.9, "r²SCAN": -5.7}, {"member": "Sc on a site of Zr", "HSE06": -1.8, "DD-r²SCAN": -1.3, "r²SCAN": -1.5}, {"member": "Ta on a site of Zr", "HSE06": -5.1, "DD-r²SCAN": -5.7, "r²SCAN": -5.8}, {"member": "Ti on a site of Zr", "HSE06": -4.1, "DD-r²SCAN": -3.8, "r²SCAN": -4.9}, {"member": "Y on a site of Zr", "HSE06": 4.1, "DD-r²SCAN": 4.9, "r²SCAN": 4.8}], "agreement": {"margin": 0.7, "all methods": {"on_each_member's_sign": {"agree": 8, "disagree": 0}, "on_each_pair's_order": {"agree": 24, "disagree": 0, "too_close_to_tell": 4}}, "DD-r²SCAN against HSE06": {"on_each_member's_sign": {"agree": 8, "disagree": 0}, "on_each_pair's_order": {"agree": 24, "disagree": 0, "too_close_to_tell": 4}, "mean_difference": 0.3, "mean_absolute_difference_as_percent_of_the_mean_size": 10.7, "mean_absolute_difference_in_changes_between_members_as_percent_of_their_mean_size": 11.7}, "r²SCAN against HSE06": {"on_each_member's_sign": {"agree": 8, "disagree": 0}, "on_each_pair's_order": {"agree": 24, "disagree": 0, "too_close_to_tell": 4}, "mean_difference": 0.125, "mean_absolute_difference_as_percent_of_the_mean_size": 11.8, "mean_absolute_difference_in_changes_between_members_as_percent_of_their_mean_size": 14.0}}}]}